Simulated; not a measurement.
{"title": "Cl dissolved in Rh, between its sites and at its vacancies", "series": ["Cl in elemental metals, at vacancies", "Cl in elemental metals, between the sites", "Light impurities in Rh, at vacancies", "Light impurities in Rh, between the sites"], "method": "Plane-wave PAW DFT in VASP 6.6.1, in a neutral periodic cell of the ideal crystal, of fixed size, with no spin–orbit coupling. The supercells have no spin, though PBEsol tested the guest's main structures for a moment. The learned potentials PET-OMat-S 1.0 and PET-MAD-S 1.6 proposed structures and shaped the optimiser's steps, and give none of the values. r²SCAN relaxed them with quicker settings: a coarse 2×2×2 k-mesh, a smearing of 0.2 eV, a cutoff of 400 eV, and softer PAW datasets, some with fewer semicore shells. Those also gave the guest's force constants, by central differences with the host held still. Its final energies are single points at 500 eV, with the recommended or harder datasets, on a 5×5×5 mesh in the coarse mesh's density (Harris's energy), extrapolated from a smearing of 0.1 eV to none. For those each structure was given any symmetry that it had within 0.1 Å, and stretched to those datasets' lattice, which was relaxed at 800 eV. r²SCAN+rVV10, PBEsol and RPBE gave single points at those structures on the coarse mesh, stretched to each one's own lattice (for r²SCAN+rVV10 only to first order, by the pressure), and take r²SCAN's correction for the mesh and its force constants. Each relaxed its own gases and elements.", "search": "Each potential relaxed the guest from starts all over the crystal and within 2.8 Å of each vacancy, and shook the lowest forms. r²SCAN screened the unlike low ones by single points, and relaxed the likeliest. A lower form can be missed, and the guest meets no other defect or guest. Twenty random cases were searched again, harder and from another seed but with the same potentials. They gave no lower interstitial, and one trap that was 0.04 eV lower. ", "definitions": "A solution energy is that of putting one guest atom in the crystal, in the lowest form found, and is positive where that costs energy. It's static unless it has the zero-point energies, of the guest and the gas alone. At a vacancy the guest may take the empty site or lie beside it, and the removed atom joins the host. A binding energy is that gained when an interstitial guest meets a vacancy that is already there. A solubility is the guests per host atom in equilibrium with 1 bar of each named gas, for an ideal gas and guests that don't meet. Above about −2 it only says how far the guest's activity must fall for the solution to be dilute, and any compound that the guest forms with the host would cap it. Values at a temperature count the guest's own harmonic vibrations and its equivalent places, but not the host's vibrations, expansion, melting or changes of phase, which can be worth a decade or two. A relaxation volume is the defect's swelling of the crystal at a fixed shape: the rise in the cell's pressure times its volume, over the bulk modulus for an even scaling of the perfect crystal. A free crystal's can differ much where the crystal is anisotropic or its atoms shift under pressure, and a small one even in sign. The strain energy is roughly what the even swelling would release, and hasn't been taken off.", "known_errors": "We found no sound measurement for this sort of guest and host, so these values are unchecked. In tests, a still finer mesh moved solution and binding energies by up to 0.07 eV (6%) in eight cases, harder datasets at 600 eV by up to 0.04 eV (1%) in six, and a self-consistent density moved five solution energies by up to 0.03 eV (1%). Seventeen metals' vacancies were within 3% of a second program's. The fine mesh's own correction can be 0.6 eV (20 to 60%), so the other methods, which borrow it, aren't wholly independent. The cell's size wasn't tested. Relaxation volumes come from the coarse mesh, and were up to 12% off for five interstitials, and probably about 20% for copper's vacancy, though one doubtful test gave 50%.", "doubts": ["Some of these results are doubtful; see the notes after them."], "host": {"name": "Rh", "structure": "face-centred cubic", "space_group": "Fm-3m (225)", "r²SCAN lattice constants, Å": [3.806, 3.806, 3.806], "r²SCAN bulk modulus, under a uniform stretch with no relaxation, GPa": 282, "supercell": "108 sites, about 11 Å or more from their images"}, "forms": {"as an interstitial": {"solution energy, eV": {"from Cl₂ gas": {"static": {"r²SCAN": 5.27, "r²SCAN+rVV10": 5.25, "PBEsol": 5.32, "RPBE": 5.3}, "with zero-point energies": {"r²SCAN": 5.33, "r²SCAN+rVV10": 5.31, "PBEsol": 5.38, "RPBE": 5.36}}, "from HCl, leaving H₂": {"static": {"r²SCAN": 6.25, "r²SCAN+rVV10": 6.22, "PBEsol": 6.26, "RPBE": 6.21}, "with zero-point energies": {"r²SCAN": 6.27, "r²SCAN+rVV10": 6.24, "PBEsol": 6.28, "RPBE": 6.24}}}, "agreement": "r²SCAN, r²SCAN+rVV10, PBEsol and RPBE put the static solution energy from Cl₂ gas from 5.25 to 5.32 eV, a spread of 1% of r²SCAN's value.", "log₁₀ of the solubility in this form": {"under Cl₂": {"100 °C": {"r²SCAN": -76.9, "r²SCAN+rVV10": -76.6, "PBEsol": -77.5, "RPBE": -77.3}, "400 °C": {"r²SCAN": -44.9, "r²SCAN+rVV10": -44.7, "PBEsol": -45.3, "RPBE": -45.1}, "800 °C": {"r²SCAN": -30.0, "r²SCAN+rVV10": -29.9, "PBEsol": -30.2, "RPBE": -30.2}}, "under HCl and H₂": {"100 °C": {"r²SCAN": -90.2, "r²SCAN+rVV10": -89.8, "PBEsol": -90.3, "RPBE": -89.8}, "400 °C": {"r²SCAN": -52.5, "r²SCAN+rVV10": -52.2, "PBEsol": -52.5, "RPBE": -52.2}, "800 °C": {"r²SCAN": -34.9, "r²SCAN+rVV10": -34.8, "PBEsol": -34.9, "RPBE": -34.8}}}, "r²SCAN's lowest form": {"form": "The guest lies 1.9 Å from the nearest site, which is one of Rh.", "guest's nearest atoms' distances, Å": {"Rh": [2.16, 2.16, 2.16, 2.16, 2.16, 2.16]}, "guest's Bader charge, e": -0.41, "guest's Bader volume, Å³": 10.4, "quanta of the guest's vibrations, meV": [50, 50, 50], "relaxation volume, Å³": 20.7, "strain energy of the fixed cell, eV": 0.25, "atoms around the guest (x y z from it, Å)": "Rh 0.00 0.00 -2.16; Rh 0.00 0.00 2.16; Rh -2.16 0.00 0.00; Rh 2.16 0.00 0.00; Rh 0.00 -2.16 0.00; Rh 0.00 2.16 0.00; Rh -1.93 -1.93 -1.93; Rh -1.93 1.93 -1.93; Rh 1.93 -1.93 -1.93; Rh 1.93 1.93 -1.93; Rh -1.93 -1.93 1.93; Rh -1.93 1.93 1.93; Rh 1.93 -1.93 1.93; Rh 1.93 1.93 1.93"}}, "at a vacancy": {"lone vacancy's formation energy, eV": {"r²SCAN": 1.81, "r²SCAN+rVV10": 2.0, "PBEsol": 2.13, "RPBE": 1.72}, "solution energy, with the making of the vacancy, eV": {"from Cl₂ gas": {"static": {"r²SCAN": 2.71, "r²SCAN+rVV10": 2.64, "PBEsol": 2.85, "RPBE": 3.04}, "with zero-point energies": {"r²SCAN": 2.72, "r²SCAN+rVV10": 2.64, "PBEsol": 2.86, "RPBE": 3.05}}, "from HCl, leaving H₂": {"static": {"r²SCAN": 3.68, "r²SCAN+rVV10": 3.6, "PBEsol": 3.79, "RPBE": 3.95}, "with zero-point energies": {"r²SCAN": 3.66, "r²SCAN+rVV10": 3.58, "PBEsol": 3.76, "RPBE": 3.93}}}, "binding energy, eV": {"static": {"r²SCAN": 4.38, "r²SCAN+rVV10": 4.62, "PBEsol": 4.6, "RPBE": 3.98}, "with zero-point energies": {"r²SCAN": 4.43, "r²SCAN+rVV10": 4.67, "PBEsol": 4.66, "RPBE": 4.03}}, "agreement": "r²SCAN, r²SCAN+rVV10, PBEsol and RPBE put the static binding energy from 3.98 to 4.62 eV, a spread of 15% of r²SCAN's value.", "log₁₀ of the vacancies per host atom that would trap half of the guests": {"100 °C": {"r²SCAN": -61.5, "r²SCAN+rVV10": -64.7, "PBEsol": -64.6, "RPBE": -56.2}, "400 °C": {"r²SCAN": -35.1, "r²SCAN+rVV10": -36.9, "PBEsol": -36.8, "RPBE": -32.1}, "800 °C": {"r²SCAN": -22.9, "r²SCAN+rVV10": -24.0, "PBEsol": -23.9, "RPBE": -21.0}}, "log₁₀ of the solubility in this form, with vacancies in equilibrium": {"under Cl₂": {"100 °C": {"r²SCAN": -39.9, "r²SCAN+rVV10": -38.9, "PBEsol": -41.8, "RPBE": -44.4}, "400 °C": {"r²SCAN": -23.4, "r²SCAN+rVV10": -22.8, "PBEsol": -24.4, "RPBE": -25.9}, "800 °C": {"r²SCAN": -15.7, "r²SCAN+rVV10": -15.3, "PBEsol": -16.3, "RPBE": -17.3}}, "under HCl and H₂": {"100 °C": {"r²SCAN": -53.2, "r²SCAN+rVV10": -52.1, "PBEsol": -54.6, "RPBE": -56.8}, "400 °C": {"r²SCAN": -31.0, "r²SCAN+rVV10": -30.4, "PBEsol": -31.7, "RPBE": -33.0}, "800 °C": {"r²SCAN": -20.6, "r²SCAN+rVV10": -20.2, "PBEsol": -21.0, "RPBE": -21.8}}}, "in r²SCAN": {"form": "The guest is on a site of Rh, 0.43 Å from its centre.", "guest's nearest atoms' distances, Å": {"Rh": [2.47, 2.47, 2.47, 2.47, 2.78, 2.78, 2.78, 2.78, 3.04, 3.04, 3.04, 3.04]}, "guest's Bader charge, e": -0.4, "guest's Bader volume, Å³": 13.9, "quanta of the guest's vibrations, meV": [14, 14, 21], "relaxation volume, Å³": 4.2, "strain energy of the fixed cell, eV": 0.01, "atoms around the guest (x y z from it, Å)": "Rh -1.51 -1.95 0.00; Rh -1.51 1.95 0.00; Rh -1.51 0.00 -1.95; Rh -1.51 0.00 1.95; Rh 0.46 -1.94 -1.94; Rh 0.46 1.94 -1.94; Rh 0.46 -1.94 1.94; Rh 0.46 1.94 1.94; Rh 2.36 -1.92 0.00; Rh 2.36 1.92 0.00; Rh 2.36 0.00 -1.92; Rh 2.36 0.00 1.92; Rh -3.39 0.00 0.00"}}}, "notes_on_the_results": {"doubts": ["The fixed cell holds 0.25 eV of strain with the lowest interstitial, and in a larger one its energy would probably be lower by half of that or more."]}, "run_times": ["a perfect crystal, relaxed in r²SCAN in VASP, 3 runs (1 atoms): 52 to 137 s each on 32 vCPUs (AMD EPYC, Intel Xeon).", "a perfect crystal, relaxed in PBEsol in VASP, 2 runs (1 atoms): 45 to 50 s each on 32 vCPUs (AMD EPYC).", "a perfect crystal, relaxed in RPBE in VASP, 2 runs (1 atoms): 49 s each on 32 vCPUs (AMD EPYC).", "a perfect crystal, relaxed in r²SCAN+rVV10 in VASP, 2 runs (1 atoms): 92 to 98 s each on 32 vCPUs (AMD EPYC).", "a reference gas, relaxed in r²SCAN in VASP, with its vibrations, 3 runs (2 atoms): 197 to 272 s each on 16 vCPUs (AMD EPYC).", "a reference gas, relaxed in PBEsol in VASP, with its vibrations, 3 runs (2 atoms): 118 to 195 s each on 16 vCPUs (AMD EPYC).", "a reference gas, relaxed in RPBE in VASP, with its vibrations, 3 runs (2 atoms): 90 to 118 s each on 16 vCPUs (AMD EPYC).", "a reference gas, relaxed in r²SCAN+rVV10 in VASP, with its vibrations, 3 runs (2 atoms): 550 to 918 s each on 16 vCPUs (AMD EPYC).", "single points in r²SCAN and r²SCAN+rVV10 in VASP, with Bader charges by critic2, and r²SCAN's levels on the fine mesh, 5 runs (107 to 109 atoms): 3,146 to 5,320 s each on 32 vCPUs (AMD EPYC, Intel Xeon).", "a PBEsol single point in VASP, on the coarse mesh, 5 runs (107 to 109 atoms): 945 to 1,503 s each on 16 vCPUs (AMD EPYC).", "a RPBE single point in VASP, on the coarse mesh, 5 runs (107 to 109 atoms): 1,160 to 1,942 s each on 16 vCPUs (AMD EPYC, Intel Xeon).", "a search for forms and paths with the learned potential PET-OMat-S 1.0, which only proposes structures (109 atoms): 327 s on 8 vCPUs (AMD EPYC).", "a search for forms and paths with the learned potential PET-MAD-S 1.6, which only proposes structures (109 atoms): 1,287 s on 8 vCPUs (AMD EPYC).", "the choice of the next runs, with any further paths from the learned potential PET-OMat-S 1.0, 3 runs: 2 to 3 s each on 4 vCPUs (AMD EPYC).", "a r²SCAN single point in VASP, to screen a proposed structure, 6 runs (108 to 109 atoms): 903 to 1,260 s each on 16 vCPUs (AMD EPYC).", "a r²SCAN relaxation in VASP, with the guest's force constants, 4 runs (108 to 109 atoms): 2,309 to 3,504 s each on 32 vCPUs (AMD EPYC, Intel Xeon).", "a r²SCAN search for a saddle in VASP, with the guest's force constants and a descent to its ends (109 atoms): 4,366 s on 32 vCPUs (AMD EPYC).", "PBEsol single points in VASP, with and without spin, 3 runs (108 to 109 atoms): 1,676 to 2,792 s each on 16 vCPUs (AMD EPYC).", "a search for single sites' forms with the learned potential PET-MAD-S 1.6, which only proposes structures (107 atoms): 250 s on 4 vCPUs (AMD EPYC).", "a search for single sites' forms with the learned potential PET-OMat-S 1.0, which only proposes structures (107 atoms): 107 s on 4 vCPUs (AMD EPYC).", "a r²SCAN relaxation in VASP (107 atoms): 1,115 s on 32 vCPUs (Intel Xeon).", "a search for the guest's forms at a vacancy with the learned potential PET-OMat-S 1.0, which only proposes structures (108 atoms): 142 s on 8 vCPUs (AMD EPYC).", "a search for the guest's forms at a vacancy with the learned potential PET-MAD-S 1.6, which only proposes structures (108 atoms): 273 s on 8 vCPUs (AMD EPYC)."]}